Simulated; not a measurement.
{"formula": "La6Au2Zn", "space_group": "Immm", "property": "plasma frequency and Fermi velocity", "method": {"name": "r²SCAN", "program": "The DFT code and BoltzTraP2 26.3.1", "known_error": "In our tests on 28 metals, its plasma frequencies missed the measured ones by 13% in the median and were mostly too high, most of all in the magnets Fe and FeSn, at 1.7 and 2.6 times the measured."}, "notes": ["BoltzTraP2 interpolated the bands from 3187 irreducible k-points. The sums over the Fermi surface are at 300 K, without spin–orbit coupling. The plasma frequency is Drude's, unscreened. All electrons are taken to have one mean free path λ, which isn't calculated. Correlations that make electrons heavier are left out."], "values": {"plasma_frequency_eV": 1.94, "rms_fermi_velocity_1e5_m_per_s": 1.92, "resistivity_times_mean_free_path_1e-16_ohm_m2": 26.9, "lowest_plasma_frequency_eV": 1.77, "highest_plasma_frequency_eV": 2.1, "resistivity_times_mean_free_path_along_best_axis_1e-16_ohm_m2": 23.2, "resistivity_times_mean_free_path_along_worst_axis_1e-16_ohm_m2": 31.3}, "structure": {"cell": {"a": 10.151, "b": 10.387, "c": 10.611}, "sites": [["La", "8l", 0, 0.3117, 0.2531], ["La", "8m", 0.2089, 0, 0.1637], ["La", "8n", 0.2726, 0.3341, 0], ["Au", "4g", 0, 0.1604, 0], ["Au", "4i", 0, 0, 0.3635], ["Zn", "2b", 0, 0.5, 0.5], ["Zn", "2d", 0.5, 0, 0.5]], "relaxed_in": "r²SCAN", "starting_structure": "a guess, made by putting other elements into a known structure and scaling its cell"}, "ground_state": {"method": "r²SCAN", "program": "dft", "energy_above_hull_meV_per_atom": 62, "magnetic_order": "none"}, "notes_on_the_results": {"notes": ["The plasma frequency is 2.10 eV along a, 1.95 along c and 1.77 along b, with a root mean square of 1.94. On their own k-mesh, these sums have 1.22 states per eV and atom at the Fermi level.", "The resistivity times λ is 23.2 × 10⁻¹⁶ Ω m² along a, 27.5 along c and 31.3 along b, with a harmonic mean of 26.9."]}, "run_times": {"this_property": ["r²SCAN single point with band energies, 13 runs (18 atoms, 96 k-points): from 35 s (bands at 38 k-points) to 6.2 min (bands at 1,063 k-points) on 16 vCPUs, summing to 39 min.", "BoltzTraP2, band interpolation and Boltzmann transport, 5 runs (18 atoms): from 3 s (12 bands, 38 irreducible k-points) to 9 s (13 bands, 1,136 irreducible k-points) on 4 vCPUs (Intel Xeon), summing to 23 s.", "BoltzTraP2, band interpolation and Boltzmann transport (18 atoms, 13 bands, 3,187 irreducible k-points): 37 s on 32 vCPUs (Intel Xeon).", "Together these used 11 vCPU-hours."]}}